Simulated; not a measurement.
{"material": "P6₃/mmc V₂AlC(0001) on P4₂/mcm AgTaF₆(001)", "family": "metals on semiconductors and insulators", "design": {"substrate": "AgTaF6", "film": "V2AlC", "fit": 1}, "method": "One abrupt interface between two stoichiometric slabs in vacuum, at 0 K, with the film strained to the substrate. Indices are on the axes of each space group's standard setting. Each crystal was relaxed beforehand in r²SCAN+rVV10 in VASP. The learned potential PET-MAD ranked its faces and endings, and with D3 chose the arrangement, and but for magnetic metals and some other magnets set the film's thinning and inner displacements and each slab's far face, which DFT holds as they are. r²SCAN+rVV10 in our DFT code (PAW, 480 eV, dipole correction) relaxed up to 6 Å on each side of the interface, and the same atoms of each slab alone, for up to three pairs of endings. The values are those of the pair with the highest work of separation less the cost of its two cuts, which is the potential's less what the bare slabs gain in DFT. Band edges are those of the unstrained bulk crystals in HSE06, plus any spin–orbit shift from r²SCAN in VASP, lined up by the atoms' potentials in each slab's middle, and followed to the interface along any field there.", "check_against_measurements": {"summary": "The barriers were compared with published measurements on 249 pairs, whatever face was measured and with a pair's two barriers related by its measured gap, and were 0.45 eV off for electrons and 0.53 for holes (root mean square), with the largest misses on wide gaps. Their differences between two substrates under one metal beat predicting none, though for electrons only narrowly without the gaps of over 5 eV, but those between two metals on one substrate didn't: they were 0.44 eV off against 0.38, though 70% of those measured at 0.2 eV or more had the right sign. The works were compared with those of 62 pairs, mostly from liquid drops on ceramics or glass and then raised by 28% (the median by which the solid metals' calculated surface energies exceed their liquids' measured surface tensions), and were 0.76 J/m² too high on average, most of all on nitrides, SiC and diamond, and their differences were worse than predicting none (1.04 against 0.54 J/m²). The dipole is unchecked. Where two metals' barriers were calculated to differ by 0.65 eV or more, the measured difference was typically a third of that, so a ranking of metals is the calculation's, and may not hold in real contacts. The 25 electron barriers that were calculated at 0.6 eV or less, with 1.5 eV or more for holes, were 0.5 eV too low on average. About a fifth of the library was added after this comparison: most of its magnets, ordered alloys and semimetals, every crystal of over 24 atoms, and those with Pr, Nd or a noble gas. Eleven electron barriers with those metals, seven of them Cr's, were then 0.77 eV off, or 0.43 without Cr on BN, which was 2.2 eV too low. Three more were stopped unfinished.", "properties": {"electron barrier": {"bar": "missed, with an error in a change of substrate of 0.63 eV, against a bar of 0.40 and 1.31 for predicting no change", "least_change_taken_as_resolved": "0.65 eV"}, "hole barrier": {"bar": "missed, with an error in a change of substrate of 0.80 eV, against a bar of 0.40 and 1.71 for predicting no change", "least_change_taken_as_resolved": "0.8 eV"}}, "failed": {"a barrier's change between two metals on one substrate": "an error of 0.44 eV, against a bar of 0.40 and 0.38 for predicting no change", "work of separation": "an error in a change of 1.04 J/m², against a bar of 0.45 and 0.54 for predicting no change"}}, "known_limit": "Against measurements of liquid metals on crystals with a gap, this method's works of separation did worse than predicting no change. They are those of ideal, clean faces, and can be many times the measured ones, above all on diamond, SiC and nitrides.", "warnings": ["Nothing tests how far the two crystals would react in time, or whether this interface could be grown. Other faces, endings or oxygen contents can give very different values."], "caution": "Some of these results are doubtful; see the notes after them.", "substrate": {"formula": "AgTaF6", "space_group": "P4_2/mcm", "lattice_lengths_A": [4.951, 4.951, 9.277], "face": "(001)", "cells_in_the_ending": 2, "outer_planes_before_relaxing": "Ag, F₄ at 1.0 Å, Ta₂F₄ at 2.3 Å", "on_the_relaxed_bare_face": "each element's outermost atom lies at a depth of 0.0 Å for F, 0.2 Å for Ag and 1.4 Å for Ta", "hse06_gap_eV": 5.2, "r2scan_rvv10_gap_without_spin_orbit_coupling_eV": 3.81, "spin_orbit_coupling_included": true, "bare_ionisation_energy_eV": 8.22, "bare_electron_affinity_eV": 3.03}, "film": {"formula": "V2AlC", "space_group": "P6_3/mmc", "lattice_lengths_A": [2.88, 2.88, 13.097], "face": "(0001)", "cells_in_the_ending": 1, "outer_planes_before_relaxing": "V, C at 1.1 Å, V at 2.3 Å", "on_the_relaxed_bare_face": "each element's outermost atom lies at a depth of 0.0 Å for V, 1.1 Å for C and 4.4 Å for Al", "note": "The lattice lengths are the unstrained crystal's, and the bare levels the strained film's.", "bare_work_function_eV": 4.95}, "fit": "14 cells of V₂AlC(0001) on 4 of AgTaF₆(001), with [1-100] along [100], in 98.0 Å² and 240 atoms; the film is strained by −0.7% and −1.8% in the plane and +0.7% along its normal", "values": {"electron_barrier_eV": 0.89, "hole_barrier_eV": 4.31, "work_of_separation_J_per_m2": 1.57, "shortest_distance_across_A": 1.98, "interface_dipole_eV": 1.03}, "standard_errors": {}, "definitions": {"electron_barrier_eV": "The substrate's conduction edge less the Fermi level.", "hole_barrier_eV": "The Fermi level less the substrate's valence edge.", "work_of_separation_J_per_m2": "The energy to part the interface into two relaxed slabs, with the film still strained.", "shortest_distance_across_A": "The shortest distance between an atom of the substrate and one of the film.", "interface_dipole_eV": "How far joining raises the film's levels against the substrate's, from where a common vacuum level puts them."}, "search": ["the learned potential PET-MAD, with D3's dispersion, relaxed 32 placings of 2 pairs of endings, and has a work of separation of 2.07 J/m² for this one", "AgTaF₆(001) is made neutral by a partly filled outer plane, and ends, before relaxing and in 2 cells of its face, in Ag, F₄ at 1.0 Å, Ta₂F₄ at 2.3 Å", "V₂AlC ends, before relaxing and in one cell of its face, in V, C at 1.1 Å, V at 2.3 Å"], "other_endings": ["in the same DFT with V₂AlC ending in Al, V at 2.1 Å, which ranks 0.66 J/m² behind: electron barrier 0.80 eV, hole barrier 4.39 eV, dipole +0.42 eV and work of separation 0.85 J/m², with a bare work function of 4.25 eV for V₂AlC and Al–F nearest across (its joined cell's furthest atom, of F, moved 1.60 Å; less sure, for a rearranged joined cell)"], "bonding": "shortest distance across 1.98 Å (V–F, the film's atom first); contacts within 1.17 times their covalent radii and 0.7 Å of both atoms' shortest: V–F 11.2 per nm² at 1.98–2.16 Å, V–Ag 3.1 per nm² at 2.50–2.77 Å, V–Ta 1.0 per nm² at 2.84 Å", "structure": {"cell_A": [[4.951, 0.0, 0.0], [0.0, 19.803, 0.0], [0.0, 0.0, 43.2]], "symbols": "Ag F F F F Ta F F Ta F F F F F F Ag Ag F F F F Ta F F Ta F F F F F F Ag Ag F F F F Ta F F Ta F F F F F F Ag Ag F F F F Ta F F Ta F F F F F F Ag Ag F F F F Ta F F Ta F F F F F F Ag Ag F F F F Ta F F Ta F F F F F F Ag Ag F F F F Ta F F Ta F F F F F F Ag Ag F F F F Ta F F Ta F F F F F F Ag Al V C V Al V C V Al V C V Al V C V Al V C V Al V C V Al V C V Al V C V Al V C V Al V C V Al V C V Al V C V Al V C V Al V C V Al V C V Al V C V Al V C V Al V C V Al V C V Al V C V Al V C V Al V C V Al V C V Al V C V Al V C V Al V C V Al V C V Al V C V", "substrate_atoms": 128, "positions_from_the_learned_potential_A": [[4.94, 19.77, 6.69], [3.44, 8.21, 6.65], [1.56, 6.42, 6.75], [3.38, 3.41, 6.76], [1.52, 1.6, 6.68], [2.57, 7.23, 8.09], [1.3, 8.68, 8.25], [3.93, 5.93, 8.17], [2.38, 2.61, 8.11], [1.01, 3.9, 8.19], [3.67, 1.17, 8.28], [1.63, 6.36, 9.48], [3.62, 8.28, 9.32], [1.35, 1.55, 9.35], [3.32, 3.49, 9.49], [4.92, 19.78, 10.5], [4.94, 4.94, 10.47], [1.52, 8.39, 11.46], [3.44, 6.47, 11.46], [1.52, 3.44, 11.46], [3.44, 1.52, 11.46], [2.48, 7.43, 12.8], [3.83, 8.78, 12.8], [1.12, 6.07, 12.8], [2.48, 2.48, 12.8], [3.83, 3.83, 12.8], [1.12, 1.12, 12.8], [3.44, 6.47, 14.14], [1.52, 8.39, 14.14], [3.44, 1.52, 14.14], [1.52, 3.44, 14.14], [0.0, 0.0, 15.12], [0.0, 4.95, 15.12], [3.44, 8.39, 16.1], [1.52, 6.47, 16.1], [3.44, 3.44, 16.1], [1.52, 1.52, 16.1], [2.48, 7.43, 17.44], [1.12, 8.78, 17.44], [3.83, 6.07, 17.44], [2.48, 2.48, 17.44], [1.12, 3.83, 17.44], [3.83, 1.12, 17.44], [1.47, 6.47, 18.77], [3.32, 8.34, 18.92], [1.6, 1.6, 18.89], [3.36, 3.61, 18.7], [0.36, 19.5, 19.76], [0.44, 4.44, 19.68], [2.21, 9.43, 21.21], [4.81, 8.31, 21.21], [2.04, 3.62, 21.39], [4.32, 2.65, 20.82], [3.19, 8.14, 22.14], [4.0, 9.46, 23.42], [2.57, 6.63, 21.24], [3.02, 2.02, 22.06], [3.77, 3.54, 23.23], [1.42, 1.24, 21.44], [4.02, 6.95, 23.44], [1.75, 8.14, 23.47], [4.09, 1.21, 23.56], [1.76, 2.15, 23.63], [0.99, 4.75, 23.29], [4.94, 9.87, 6.69], [3.44, 18.12, 6.65], [1.56, 16.32, 6.75], [3.38, 13.31, 6.76], [1.52, 11.5, 6.68], [2.57, 17.13, 8.09], [1.3, 18.58, 8.25], [3.93, 15.83, 8.17], [2.38, 12.51, 8.11], [1.01, 13.8, 8.19], [3.67, 11.07, 8.28], [1.63, 16.26, 9.48], [3.62, 18.18, 9.32], [1.35, 11.45, 9.35], [3.32, 13.4, 9.49], [4.92, 9.88, 10.5], [4.94, 14.84, 10.47], [1.52, 18.29, 11.46], [3.44, 16.37, 11.46], [1.52, 13.34, 11.46], [3.44, 11.42, 11.46], [2.48, 17.33, 12.8], [3.83, 18.68, 12.8], [1.12, 15.97, 12.8], [2.48, 12.38, 12.8], [3.83, 13.73, 12.8], [1.12, 11.02, 12.8], [3.44, 16.37, 14.14], [1.52, 18.29, 14.14], [3.44, 11.42, 14.14], [1.52, 13.34, 14.14], [0.0, 9.9, 15.12], [0.0, 14.85, 15.12], [3.44, 18.29, 16.1], [1.52, 16.37, 16.1], [3.44, 13.34, 16.1], [1.52, 11.42, 16.1], [2.48, 17.33, 17.44], [1.12, 18.68, 17.44], [3.83, 15.97, 17.44], [2.48, 12.38, 17.44], [1.12, 13.73, 17.44], [3.83, 11.02, 17.44], [1.55, 16.39, 18.84], [3.42, 18.22, 18.84], [1.65, 11.38, 18.86], [3.4, 13.32, 18.84], [0.04, 9.89, 19.33], [4.57, 15.42, 19.8], [1.41, 18.21, 21.49], [3.97, 17.03, 21.6], [1.31, 12.84, 21.03], [3.78, 11.36, 21.08], [2.56, 17.55, 22.89], [3.64, 0.33, 21.33], [1.94, 15.88, 22.01], [2.76, 12.53, 22.15], [3.78, 14.03, 21.64], [1.91, 11.17, 23.33], [4.17, 18.55, 23.49], [1.89, 19.39, 23.51], [4.2, 12.33, 23.52], [1.91, 13.65, 23.51], [0.17, 15.98, 23.43], [2.56, 1.09, 36.55], [1.73, 2.5, 34.34], [0.9, 1.09, 33.2], [2.55, 1.09, 32.05], [1.72, 2.5, 29.9], [2.53, 1.07, 27.71], [0.91, 1.08, 26.51], [1.7, 2.57, 25.51], [2.56, 3.92, 36.55], [1.73, 5.33, 34.34], [0.9, 3.91, 33.2], [2.55, 3.91, 32.05], [1.72, 5.33, 29.9], [2.57, 3.89, 27.76], [0.88, 3.92, 26.64], [1.75, 5.33, 25.64], [0.09, 2.5, 36.55], [4.21, 3.91, 34.34], [3.38, 2.5, 33.2], [0.08, 2.5, 32.05], [4.2, 3.91, 29.9], [0.06, 2.48, 27.73], [3.36, 2.5, 26.54], [4.2, 3.96, 25.44], [2.56, 6.75, 36.55], [1.73, 8.16, 34.34], [0.9, 6.74, 33.2], [2.55, 6.74, 32.05], [1.72, 8.16, 29.9], [2.57, 6.78, 27.76], [0.89, 6.76, 26.62], [1.72, 8.12, 25.49], [0.09, 5.33, 36.55], [4.21, 6.74, 34.34], [3.38, 5.33, 33.2], [0.08, 5.33, 32.05], [4.2, 6.74, 29.9], [0.08, 5.33, 27.78], [3.41, 5.33, 26.65], [4.22, 6.67, 25.45], [2.56, 9.57, 36.55], [1.73, 10.99, 34.34], [0.9, 9.57, 33.2], [2.55, 9.57, 32.05], [1.72, 10.99, 29.9], [2.54, 9.58, 27.71], [0.9, 9.57, 26.51], [1.71, 11.0, 25.45], [0.09, 8.16, 36.55], [4.21, 9.57, 34.34], [3.38, 8.16, 33.2], [0.08, 8.16, 32.05], [4.2, 9.57, 29.9], [0.06, 8.18, 27.72], [3.37, 8.15, 26.52], [4.19, 9.56, 25.46], [2.56, 12.4, 36.55], [1.73, 13.82, 34.34], [0.9, 12.4, 33.2], [2.55, 12.4, 32.05], [1.72, 13.82, 29.9], [2.53, 12.37, 27.73], [0.9, 12.4, 26.54], [1.71, 13.89, 25.48], [0.09, 10.99, 36.55], [4.21, 12.4, 34.34], [3.38, 10.99, 33.2], [0.08, 10.99, 32.05], [4.2, 12.4, 29.9], [0.06, 10.97, 27.71], [3.36, 10.98, 26.51], [4.21, 12.43, 25.5], [2.56, 15.23, 36.55], [1.73, 16.64, 34.34], [0.9, 15.23, 33.2], [2.55, 15.23, 32.05], [1.72, 16.64, 29.9], [2.54, 15.22, 27.78], [0.89, 15.22, 26.66], [1.76, 16.62, 25.5], [0.09, 13.82, 36.55], [4.21, 15.23, 34.34], [3.38, 13.82, 33.2], [0.08, 13.82, 32.05], [4.2, 15.23, 29.9], [0.07, 13.78, 27.76], [3.35, 13.79, 26.62], [4.17, 15.23, 25.62], [2.56, 18.06, 36.55], [1.73, 19.47, 34.34], [0.9, 18.06, 33.2], [2.55, 18.06, 32.05], [1.72, 19.47, 29.9], [2.56, 18.08, 27.74], [0.9, 18.04, 26.58], [1.73, 19.39, 25.46], [0.09, 16.65, 36.55], [4.21, 18.06, 34.34], [3.38, 16.65, 33.2], [0.08, 16.65, 32.05], [4.2, 18.06, 29.9], [0.09, 16.66, 27.77], [3.39, 16.65, 26.65], [4.21, 17.99, 25.42], [0.09, 19.48, 36.55], [4.21, 1.08, 34.34], [3.38, 19.47, 33.2], [0.08, 19.47, 32.05], [4.2, 1.08, 29.9], [0.06, 19.47, 27.7], [3.37, 19.47, 26.51], [4.21, 1.09, 25.5]], "relaxed_positions_A": [[4.94, 19.77, 6.69], [3.44, 8.21, 6.65], [1.56, 6.42, 6.75], [3.38, 3.41, 6.76], [1.52, 1.6, 6.68], [2.57, 7.23, 8.09], [1.3, 8.68, 8.25], [3.93, 5.93, 8.17], [2.38, 2.61, 8.11], [1.01, 3.9, 8.19], [3.67, 1.17, 8.28], [1.63, 6.36, 9.48], [3.62, 8.28, 9.32], [1.35, 1.55, 9.35], [3.32, 3.49, 9.49], [4.92, 19.78, 10.5], [4.94, 4.94, 10.47], [1.52, 8.39, 11.46], [3.44, 6.47, 11.46], [1.52, 3.44, 11.46], [3.44, 1.52, 11.46], [2.48, 7.43, 12.8], [3.83, 8.78, 12.8], [1.12, 6.07, 12.8], [2.48, 2.48, 12.8], [3.83, 3.83, 12.8], [1.12, 1.12, 12.8], [3.44, 6.47, 14.14], [1.52, 8.39, 14.14], [3.44, 1.52, 14.14], [1.52, 3.44, 14.14], [0.0, 0.0, 15.12], [0.0, 4.95, 15.12], [3.44, 8.39, 16.1], [1.52, 6.47, 16.1], [3.44, 3.44, 16.1], [1.52, 1.52, 16.1], [2.48, 7.43, 17.44], [1.12, 8.78, 17.44], [3.83, 6.07, 17.44], [2.48, 2.48, 17.44], [1.12, 3.83, 17.44], [3.83, 1.12, 17.44], [1.48, 6.48, 18.77], [3.36, 8.36, 18.84], [1.47, 1.56, 18.76], [3.37, 3.47, 18.8], [0.42, 19.45, 19.79], [0.48, 4.58, 19.78], [2.02, 9.3, 21.1], [4.59, 8.01, 21.16], [2.04, 3.77, 21.48], [4.41, 3.1, 21.24], [2.99, 8.08, 22.17], [3.86, 9.36, 23.41], [2.21, 6.56, 21.37], [2.97, 2.16, 22.11], [3.57, 3.54, 23.51], [1.45, 1.37, 21.31], [3.76, 6.86, 23.48], [1.58, 8.18, 23.51], [3.95, 1.16, 23.52], [1.62, 2.12, 23.58], [0.76, 4.92, 23.34], [4.94, 9.87, 6.69], [3.44, 18.12, 6.65], [1.56, 16.32, 6.75], [3.38, 13.31, 6.76], [1.52, 11.5, 6.68], [2.57, 17.13, 8.09], [1.3, 18.58, 8.25], [3.93, 15.83, 8.17], [2.38, 12.51, 8.11], [1.01, 13.8, 8.19], [3.67, 11.07, 8.28], [1.63, 16.26, 9.48], [3.62, 18.18, 9.32], [1.35, 11.45, 9.35], [3.32, 13.4, 9.49], [4.92, 9.88, 10.5], [4.94, 14.84, 10.47], [1.52, 18.29, 11.46], [3.44, 16.37, 11.46], [1.52, 13.34, 11.46], [3.44, 11.42, 11.46], [2.48, 17.33, 12.8], [3.83, 18.68, 12.8], [1.12, 15.97, 12.8], [2.48, 12.38, 12.8], [3.83, 13.73, 12.8], [1.12, 11.02, 12.8], [3.44, 16.37, 14.14], [1.52, 18.29, 14.14], [3.44, 11.42, 14.14], [1.52, 13.34, 14.14], [0.0, 9.9, 15.12], [0.0, 14.85, 15.12], [3.44, 18.29, 16.1], [1.52, 16.37, 16.1], [3.44, 13.34, 16.1], [1.52, 11.42, 16.1], [2.48, 17.33, 17.44], [1.12, 18.68, 17.44], [3.83, 15.97, 17.44], [2.48, 12.38, 17.44], [1.12, 13.73, 17.44], [3.83, 11.02, 17.44], [1.53, 16.39, 18.8], [3.41, 18.26, 18.81], [1.59, 11.35, 18.78], [3.4, 13.3, 18.81], [0.05, 9.89, 19.56], [4.83, 15.48, 20.18], [1.19, 18.17, 21.53], [3.79, 17.05, 21.6], [1.16, 12.61, 21.07], [3.65, 11.21, 21.12], [2.39, 17.53, 22.92], [3.71, 0.72, 21.09], [1.77, 15.84, 21.92], [2.66, 12.43, 22.18], [3.63, 13.91, 21.52], [1.81, 11.09, 23.37], [4.03, 18.47, 23.53], [1.74, 19.36, 23.51], [4.08, 12.28, 23.53], [1.84, 13.57, 23.51], [0.02, 15.77, 23.41], [2.45, 0.99, 36.59], [1.61, 2.41, 34.38], [0.79, 0.99, 33.25], [2.44, 0.99, 32.1], [1.6, 2.41, 29.94], [2.43, 0.97, 27.74], [0.8, 0.98, 26.56], [1.59, 2.45, 25.55], [2.45, 3.82, 36.59], [1.61, 5.23, 34.38], [0.79, 3.82, 33.25], [2.44, 3.82, 32.1], [1.6, 5.23, 29.94], [2.47, 3.79, 27.79], [0.78, 3.81, 26.67], [1.62, 5.24, 25.7], [-0.03, 2.41, 36.59], [4.09, 3.82, 34.38], [3.26, 2.41, 33.25], [-0.04, 2.41, 32.1], [4.08, 3.82, 29.94], [-0.05, 2.39, 27.75], [3.26, 2.39, 26.57], [4.1, 3.85, 25.49], [2.45, 6.65, 36.59], [1.61, 8.06, 34.38], [0.79, 6.65, 33.25], [2.44, 6.65, 32.1], [1.6, 8.06, 29.94], [2.46, 6.67, 27.79], [0.78, 6.66, 26.67], [1.58, 8.04, 25.55], [-0.03, 5.24, 36.59], [4.09, 6.65, 34.38], [3.26, 5.24, 33.25], [-0.04, 5.23, 32.1], [4.08, 6.65, 29.94], [-0.04, 5.23, 27.81], [3.29, 5.23, 26.66], [4.11, 6.6, 25.52], [2.45, 9.48, 36.59], [1.61, 10.89, 34.38], [0.79, 9.48, 33.25], [2.44, 9.48, 32.1], [1.6, 10.89, 29.94], [2.43, 9.49, 27.74], [0.78, 9.49, 26.57], [1.62, 10.91, 25.51], [-0.03, 8.07, 36.59], [4.09, 9.48, 34.38], [3.26, 8.06, 33.25], [-0.04, 8.06, 32.1], [4.08, 9.48, 29.94], [-0.06, 8.08, 27.75], [3.26, 8.07, 26.56], [4.08, 9.49, 25.51], [2.45, 12.31, 36.59], [1.61, 13.72, 34.38], [0.79, 12.31, 33.25], [2.44, 12.31, 32.1], [1.6, 13.72, 29.94], [2.43, 12.3, 27.76], [0.8, 12.32, 26.59], [1.61, 13.8, 25.55], [-0.03, 10.9, 36.59], [4.09, 12.31, 34.38], [3.26, 10.89, 33.25], [-0.04, 10.89, 32.1], [4.08, 12.31, 29.94], [-0.05, 10.89, 27.75], [3.26, 10.9, 26.58], [4.11, 12.34, 25.55], [2.45, 15.14, 36.59], [1.61, 16.55, 34.38], [0.79, 15.14, 33.25], [2.44, 15.14, 32.1], [1.6, 16.55, 29.94], [2.43, 15.14, 27.82], [0.79, 15.15, 26.68], [1.68, 16.54, 25.49], [-0.03, 13.72, 36.59], [4.09, 15.14, 34.38], [3.26, 13.72, 33.25], [-0.04, 13.72, 32.1], [4.08, 15.14, 29.94], [-0.03, 13.71, 27.8], [3.25, 13.72, 26.65], [4.07, 15.17, 25.66], [2.45, 17.97, 36.59], [1.61, 19.38, 34.38], [0.79, 17.97, 33.25], [2.44, 17.97, 32.1], [1.6, 19.38, 29.94], [2.45, 17.98, 27.76], [0.8, 17.95, 26.6], [1.61, 19.31, 25.49], [-0.03, 16.55, 36.59], [4.09, 17.97, 34.38], [3.26, 16.55, 33.25], [-0.04, 16.55, 32.1], [4.08, 17.97, 29.94], [-0.01, 16.57, 27.81], [3.27, 16.57, 26.7], [4.11, 17.88, 25.45], [-0.03, 19.38, 36.59], [4.09, 0.99, 34.38], [3.26, 19.38, 33.25], [-0.04, 19.38, 32.1], [4.08, 0.99, 29.94], [-0.04, 19.37, 27.74], [3.27, 19.36, 26.54], [4.11, 0.99, 25.52]], "largest_force_eV_per_A": 0.038}, "notes_on_the_results": {"warnings": ["AgTaF₆'s bare levels, and so the dipole, are those of its partly filled plane, and may be far from a real surface's. So may the line-up, where the crystals hardly bond.", "The joined cell has rearranged, moving an atom of F in AgTaF₆ by 2.2 Å, and another search could end elsewhere."]}, "run_times": ["structure search with the learned potential PET-MAD and D3 (240 atoms): 800 s on 16 vCPUs (Intel Xeon).", "r²SCAN+rVV10 potentials and edges of a bulk crystal in our DFT code (16 atoms): 7 s on 16 vCPUs (AMD EPYC).", "HSE06 band edges of a bulk crystal in our DFT code (16 atoms): 9 s on 16 vCPUs (AMD EPYC).", "r²SCAN+rVV10 relaxation of a slab in our DFT code, 6 runs (112 to 240 atoms): 82 to 3,878 s each on 16 vCPUs (Intel Xeon).", "r²SCAN+rVV10 single point of a slab in our DFT code, 2 runs (240 atoms): 310 to 398 s each on 60 vCPUs (AMD EPYC).", "r²SCAN+rVV10 single point of a slab in our DFT code, 3 runs (112 to 128 atoms): 54 to 228 s each on 16 vCPUs (Intel Xeon)."]}